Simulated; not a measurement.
{"material": "amorphous As₃₄Si₉Se₃₉.₉Te₁₇.₁", "family": "chalcogenide glasses", "design": {"Ge": 0, "As": 34, "Sb": 0, "Si": 9, "Ga": 0, "chalcogens": {"Se": 70, "Te": 30}}, "nominal_atomic_percent": {"As": 34, "Si": 9, "Se": 39.9, "Te": 17.1}, "method": "One small cell of this glass, which a learned potential quenched from the melt. r²SCAN-D3 in the DFT code relaxed the atoms without spin, in a cell whose volume the potential had set, and HSE06 was run on the result. A gap lies between a cell's highest filled and lowest empty levels at Γ. The gap without tail states leaves about four orbitals per hundred atoms out of each band. The formation energy is from the elements' crystals, with no correction. The quench is many orders of magnitude faster than any real melt's, and the glass has no hydrogen or pores, so a deposited film may be denser or lighter. This composition may crystallise or unmix when it is really melted. In tests r²SCAN-D3 lowered the potential's resting cells by 20 to 75 meV/atom, so the potential's structures are approximate.", "check_against_measurements": "None of these values has been checked against measurements.", "atoms_in_the_cell": {"As": 28, "Se": 32, "Si": 7, "Te": 14}, "shows_crystalline_order": false, "formation_energy_ev_per_atom": -0.06, "r2scan_gap_ev": 0.191, "r2scan_gap_without_tail_states_ev": 1.516, "hse06_gap_ev": 0.301, "hse06_gap_without_tail_states_ev": 1.962, "relaxation": {"converged": true, "steps": 10, "energy_change_ev": -1.372, "largest_force_left_ev_per_angstrom": 0.054}, "structure_from_the_learned_potential": {"cubic_cell_side_angstrom": 13.711, "positions_angstrom": {"As": [[3.005, 4.084, 10.474], [10.983, 5.034, 8.962], [10.14, 6.737, 1.384], [8.847, 3.86, 3.883], [2.326, 11.796, 8.955], [6.126, 2.406, 11.656], [1.207, 4.302, 0.43], [8.561, 8.489, 2.249], [7.282, 9.04, 7.945], [6.629, 4.169, 4.983], [6.142, 1.472, 0.236], [9.85, 8.977, 4.354], [3.374, 13.582, 7.587], [8.363, 4.942, 1.665], [7.143, 4.624, 12.04], [2.453, 7.324, 12.439], [3.735, 0.723, 0.203], [5.092, 2.518, 3.892], [10.808, 10.78, 11.06], [10.81, 10.106, 7.574], [3.988, 4.907, 7.088], [9.337, 10.365, 0.773], [12.989, 11.296, 13.626], [3.913, 11.476, 5.394], [2.122, 10.45, 6.813], [9.403, 3.59, 11.941], [5.288, 12.965, 10.924], [5.43, 0.563, 8.736]], "Se": [[6.82, 12.865, 7.317], [0.721, 10.417, 11.845], [8.19, 10.593, 5.173], [12.96, 6.543, 3.821], [4.267, 12.15, 0.849], [11.436, 12.684, 12.356], [9.502, 8.213, 8.331], [12.389, 3.177, 4.766], [12.674, 5.876, 7.439], [9.956, 11.811, 9.083], [12.615, 3.804, 1.071], [3.634, 8.839, 7.716], [1.528, 9.711, 1.667], [3.818, 5.334, 12.447], [8.521, 12.368, 1.911], [6.517, 0.585, 3.751], [13.669, 12.753, 9.055], [9.591, 5.72, 5.265], [6.41, 8.02, 13.507], [2.594, 5.807, 8.873], [12.882, 9.207, 8.576], [0.772, 6.674, 0.333], [3.216, 0.345, 11.566], [3.435, 6.239, 5.143], [11.399, 10.715, 3.643], [9.389, 3.04, 0.583], [0.609, 13.165, 0.66], [6.749, 7.48, 6.157], [4.59, 10.836, 10.224], [1.905, 4.094, 2.842], [7.305, 2.762, 6.841], [4.424, 9.531, 4.021]], "Si": [[2.176, 11.872, 1.742], [9.515, 11.96, 3.925], [13.001, 10.859, 10.123], [11.836, 5.307, 5.393], [4.587, 8.085, 5.783], [13.386, 4.408, 3.124], [7.536, 0.729, 5.801]], "Te": [[11.853, 6.27, 11.208], [2.287, 3.149, 6.098], [9.978, 0.307, 5.287], [7.017, 5.23, 9.481], [12.128, 2.698, 9.339], [5.368, 3.634, 1.516], [7.293, 10.311, 12.815], [1.879, 1.82, 8.439], [8.419, 1.351, 10.998], [3.841, 8.642, 0.575], [0.398, 3.657, 11.148], [2.177, 12.92, 4.046], [6.123, 7.764, 9.969], [9.594, 7.189, 12.524]]}}, "structure_relaxed_by_dft": {"cubic_cell_side_angstrom": 13.711, "positions_angstrom": {"As": [[2.795, 3.996, 10.393], [10.952, 4.976, 9.146], [10.437, 6.673, 1.249], [8.915, 3.844, 3.696], [2.203, 11.831, 8.899], [6.083, 2.41, 11.48], [1.209, 4.43, 0.361], [8.887, 8.291, 2.371], [7.363, 9.098, 8.0], [6.631, 4.119, 4.687], [6.033, 1.39, 0.041], [10.344, 8.865, 4.319], [3.241, 13.639, 7.549], [8.505, 5.079, 1.525], [7.001, 4.672, 12.027], [2.523, 7.489, 12.371], [3.612, 0.658, 0.031], [5.082, 2.449, 3.716], [10.846, 10.919, 11.087], [10.923, 10.076, 7.554], [3.828, 5.055, 7.207], [9.478, 10.206, 0.891], [13.004, 11.299, 13.645], [3.872, 11.717, 5.479], [2.146, 10.459, 6.774], [9.318, 3.761, 11.876], [5.336, 13.01, 10.79], [5.298, 0.68, 8.697]], "Se": [[6.822, 12.986, 7.447], [0.79, 10.44, 11.85], [8.483, 10.234, 5.103], [12.957, 6.559, 3.984], [4.096, 12.146, 0.879], [11.506, 12.82, 12.418], [9.582, 8.223, 8.382], [12.434, 3.161, 4.674], [12.52, 5.854, 7.479], [10.138, 11.881, 8.985], [12.663, 3.902, 1.074], [3.672, 8.932, 7.868], [1.353, 9.692, 1.79], [3.694, 5.381, 12.278], [8.652, 12.215, 1.991], [6.398, 0.433, 3.762], [13.621, 12.725, 8.922], [9.531, 5.583, 5.26], [6.323, 7.762, 0.13], [2.16, 5.716, 8.882], [12.908, 9.159, 8.668], [0.598, 6.73, 13.647], [3.172, 0.196, 11.435], [3.264, 6.446, 5.325], [11.677, 10.841, 3.7], [9.319, 3.057, 0.471], [0.464, 13.185, 0.826], [6.666, 7.349, 6.445], [4.864, 10.871, 10.007], [1.98, 4.381, 2.728], [7.163, 2.834, 6.633], [4.577, 9.679, 4.217]], "Si": [[2.037, 11.829, 1.861], [9.664, 11.859, 3.999], [13.037, 10.871, 10.175], [11.781, 5.225, 5.428], [4.606, 8.197, 5.923], [13.468, 4.483, 3.121], [7.449, 0.725, 5.781]], "Te": [[12.088, 6.214, 11.233], [2.52, 3.179, 5.896], [9.912, 0.233, 5.375], [6.865, 5.422, 9.538], [12.068, 2.636, 9.644], [5.316, 3.546, 1.292], [7.255, 9.986, 13.129], [1.551, 1.834, 8.03], [8.481, 1.5, 10.805], [3.781, 8.517, 0.817], [0.384, 3.158, 11.444], [1.888, 12.891, 4.153], [6.386, 8.08, 10.232], [9.776, 7.247, 12.44]]}}, "run_times": ["a learned potential's quench at 0.5 K/ps in LAMMPS, 4 melts to a run, 4 runs (399 to 401 atoms): 6,061 to 6,212 s each on 4 vCPUs (AMD EPYC).", "a learned potential's quench of 6 small cells in LAMMPS (82 atoms): 209 s on 4 vCPUs (AMD EPYC).", "r²SCAN-D3 relaxation, 6 runs (77 to 83 atoms): 101 to 244 s each on 16 vCPUs (AMD EPYC, Intel Xeon).", "r²SCAN-D3 single point, 6 runs (77 to 83 atoms): 9 to 16 s each on 16 vCPUs (AMD EPYC).", "HSE06 single point, 6 runs (77 to 83 atoms): 24 to 73 s each on 16 vCPUs (AMD EPYC, Intel Xeon)."]}